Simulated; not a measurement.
{"title": "N dissolved in Pd, between its sites and at its vacancies", "series": ["Light impurities in Pd, at vacancies", "Light impurities in Pd, between the sites", "N in elemental metals, at vacancies", "N in elemental metals, between the sites"], "method": "Plane-wave PAW DFT in VASP 6.6.1, in a neutral periodic cell of the ideal crystal, of fixed size, with no spin–orbit coupling. The supercells have no spin, though PBEsol tested the guest's main structures for a moment. The learned potentials PET-OMat-S 1.0 and PET-MAD-S 1.6 proposed structures and shaped the optimiser's steps, and give none of the values. r²SCAN relaxed them with quicker settings: a coarse 2×2×2 k-mesh, a smearing of 0.2 eV, a cutoff of 400 eV, and softer PAW datasets, some with fewer semicore shells. Those also gave the guest's force constants, by central differences with the host held still. Its final energies are single points at 500 eV, with the recommended or harder datasets, on a 5×5×5 mesh in the coarse mesh's density (Harris's energy), extrapolated from a smearing of 0.1 eV to none. For those each structure was given any symmetry that it had within 0.1 Å, and stretched to those datasets' lattice, which was relaxed at 800 eV. r²SCAN+rVV10, PBEsol and RPBE gave single points at those structures on the coarse mesh, stretched to each one's own lattice (for r²SCAN+rVV10 only to first order, by the pressure), and take r²SCAN's correction for the mesh and its force constants. Each relaxed its own gases and elements.", "search": "Each potential relaxed the guest from starts all over the crystal and within 2.8 Å of each vacancy, and shook the lowest forms. r²SCAN screened the unlike low ones by single points, and relaxed the likeliest. A lower form can be missed, and the guest meets no other defect or guest. Twenty random cases were searched again, harder and from another seed but with the same potentials. They gave no lower interstitial, and one trap that was 0.04 eV lower. ", "definitions": "A solution energy is that of putting one guest atom in the crystal, in the lowest form found, and is positive where that costs energy. It's static unless it has the zero-point energies, of the guest and the gas alone. At a vacancy the guest may take the empty site or lie beside it, and the removed atom joins the host. A binding energy is that gained when an interstitial guest meets a vacancy that is already there. A solubility is the guests per host atom in equilibrium with 1 bar of each named gas, for an ideal gas and guests that don't meet. Above about −2 it only says how far the guest's activity must fall for the solution to be dilute, and any compound that the guest forms with the host would cap it. Values at a temperature count the guest's own harmonic vibrations and its equivalent places, but not the host's vibrations, expansion, melting or changes of phase, which can be worth a decade or two. A relaxation volume is the defect's swelling of the crystal at a fixed shape: the rise in the cell's pressure times its volume, over the bulk modulus for an even scaling of the perfect crystal. A free crystal's can differ much where the crystal is anisotropic or its atoms shift under pressure, and a small one even in sign. The strain energy is roughly what the even swelling would release, and hasn't been taken off.", "known_errors": "The main method was set against measurements of B, C, N or O in metals, few of which are the metals of chips: 4 heats of solution were off by 35% on average (0.32 eV, at worst 0.76, and 1 too high), and their changes between hosts by 29%, with the right sign in 3 of the 3 large ones; 3 heats of solution under −2 eV were off by 3% on average (0.18 eV, at worst 0.25, and 2 too high), and their changes between hosts by 15%, with the right sign in 2 of the 2 large ones; 3 solubilities were off by 1.6 decades on average (at worst 1.6, and 1 too high). That missed our marks for the heats of solution. Any other quantity here is unchecked. In tests, a still finer mesh moved solution and binding energies by up to 0.07 eV (6%) in eight cases, harder datasets at 600 eV by up to 0.04 eV (1%) in six, and a self-consistent density moved five solution energies by up to 0.03 eV (1%). Seventeen metals' vacancies were within 3% of a second program's. The fine mesh's own correction can be 0.6 eV (20 to 60%), so the other methods, which borrow it, aren't wholly independent. The cell's size wasn't tested. Relaxation volumes come from the coarse mesh, and were up to 12% off for five interstitials, and probably about 20% for copper's vacancy, though one doubtful test gave 50%.", "doubts": ["With spin, r²SCAN makes this crystal ferromagnetic, though PBEsol doesn't. These runs leave that out."], "host": {"name": "Pd", "structure": "face-centred cubic", "space_group": "Fm-3m (225)", "r²SCAN lattice constants, Å": [3.915, 3.915, 3.915], "r²SCAN bulk modulus, under a uniform stretch with no relaxation, GPa": 184, "supercell": "108 sites, about 12 Å or more from their images"}, "forms": {"as an interstitial": {"solution energy, eV": {"from N₂ gas": {"static": {"r²SCAN": 1.28, "r²SCAN+rVV10": 1.19, "PBEsol": 1.11, "RPBE": 1.66}, "with zero-point energies": {"r²SCAN": 1.31, "r²SCAN+rVV10": 1.2, "PBEsol": 1.11, "RPBE": 1.69}}, "from NH₃, leaving H₂": {"static": {"r²SCAN": 2.28, "r²SCAN+rVV10": 2.19, "PBEsol": 2.33, "RPBE": 2.48}, "with zero-point energies": {"r²SCAN": 1.86, "r²SCAN+rVV10": 1.75, "PBEsol": 1.9, "RPBE": 2.08}}}, "agreement": "r²SCAN, r²SCAN+rVV10, PBEsol and RPBE put the static solution energy from N₂ gas from 1.11 to 1.66 eV, a spread of 43% of r²SCAN's value.", "log₁₀ of the solubility in this form": {"under N₂": {"100 °C": {"r²SCAN": -21.5, "r²SCAN+rVV10": -20.2, "PBEsol": -19.1, "RPBE": -26.7}, "400 °C": {"r²SCAN": -13.7, "r²SCAN+rVV10": -13.0, "PBEsol": -12.5, "RPBE": -16.6}, "800 °C": {"r²SCAN": -10.0, "r²SCAN+rVV10": -9.6, "PBEsol": -9.3, "RPBE": -11.8}}, "under NH₃ and H₂": {"100 °C": {"r²SCAN": -24.8, "r²SCAN+rVV10": -23.5, "PBEsol": -25.6, "RPBE": -27.7}, "400 °C": {"r²SCAN": -13.0, "r²SCAN+rVV10": -12.3, "PBEsol": -13.5, "RPBE": -14.6}, "800 °C": {"r²SCAN": -7.3, "r²SCAN+rVV10": -6.9, "PBEsol": -7.7, "RPBE": -8.3}}}, "r²SCAN's lowest form": {"note": "This is the lowest form only without vibrations. With zero-point energies one whose nearest atoms are 6 Pd lies 0.02 eV under it, and the values with vibrations count that one.", "form": "The guest lies 1.69 Å from the nearest site, which is one of Pd.", "guest's nearest atoms' distances, Å": {"Pd": [1.88, 1.88, 1.88, 1.88]}, "guest's Bader charge, e": -0.61, "guest's Bader volume, Å³": 7.5, "quanta of the guest's vibrations, meV": [78, 78, 78], "relaxation volume, Å³": 11.7, "strain energy of the fixed cell, eV": 0.05, "atoms around the guest (x y z from it, Å)": "Pd 1.09 1.09 1.09; Pd -1.09 -1.09 1.09; Pd 1.09 -1.09 -1.09; Pd -1.09 1.09 -1.09; Pd 0.99 0.99 -2.96; Pd -0.99 -0.99 -2.96; Pd 0.99 -0.99 2.96; Pd -0.99 0.99 2.96; Pd -2.96 0.99 0.99; Pd 2.96 -0.99 0.99; Pd 0.99 -2.96 0.99; Pd -0.99 2.96 0.99; Pd -2.96 -0.99 -0.99; Pd 2.96 0.99 -0.99; Pd 0.99 2.96 -0.99; Pd -0.99 -2.96 -0.99"}, "other low forms": [{"static energy over that form, eV": {"r²SCAN": 0.02, "r²SCAN+rVV10": -0.02, "PBEsol": -0.16, "RPBE": 0.03}, "in r²SCAN": {"form": "The guest lies 1.96 Å from the nearest site, which is one of Pd.", "guest's nearest atoms' distances, Å": {"Pd": [2.03, 2.03, 2.03, 2.03, 2.03, 2.03]}, "guest's Bader charge, e": -0.7, "guest's Bader volume, Å³": 6.9, "quanta of the guest's vibrations, meV": [52, 52, 52], "relaxation volume, Å³": 8.9, "strain energy of the fixed cell, eV": 0.03, "atoms around the guest (x y z from it, Å)": "Pd 0.00 0.00 -2.03; Pd 0.00 0.00 2.03; Pd -2.03 0.00 0.00; Pd 2.03 0.00 0.00; Pd 0.00 -2.03 0.00; Pd 0.00 2.03 0.00; Pd -1.99 -1.99 -1.99; Pd -1.99 1.99 -1.99; Pd 1.99 -1.99 -1.99; Pd 1.99 1.99 -1.99; Pd -1.99 -1.99 1.99; Pd -1.99 1.99 1.99; Pd 1.99 -1.99 1.99; Pd 1.99 1.99 1.99"}}]}, "at a vacancy": {"lone vacancy's formation energy, eV": {"r²SCAN": 1.2, "r²SCAN+rVV10": 1.35, "PBEsol": 1.44, "RPBE": 1.02}, "solution energy, with the making of the vacancy, eV": {"from N₂ gas": {"static": {"r²SCAN": 2.14, "r²SCAN+rVV10": 2.19, "PBEsol": 2.16, "RPBE": 2.35}, "with zero-point energies": {"r²SCAN": 2.16, "r²SCAN+rVV10": 2.21, "PBEsol": 2.17, "RPBE": 2.37}}, "from NH₃, leaving H₂": {"static": {"r²SCAN": 3.14, "r²SCAN+rVV10": 3.19, "PBEsol": 3.39, "RPBE": 3.17}, "with zero-point energies": {"r²SCAN": 2.71, "r²SCAN+rVV10": 2.76, "PBEsol": 2.97, "RPBE": 2.76}}}, "binding energy, eV": {"static": {"r²SCAN": 0.34, "r²SCAN+rVV10": 0.35, "PBEsol": 0.39, "RPBE": 0.33}, "with zero-point energies": {"r²SCAN": 0.35, "r²SCAN+rVV10": 0.34, "PBEsol": 0.37, "RPBE": 0.35}}, "agreement": "r²SCAN, r²SCAN+rVV10, PBEsol and RPBE put the static binding energy from 0.33 to 0.39 eV, a spread of 18% of r²SCAN's value.", "log₁₀ of the vacancies per host atom that would trap half of the guests": {"100 °C": {"r²SCAN": -5.1, "r²SCAN+rVV10": -5.2, "PBEsol": -5.8, "RPBE": -5.1}, "400 °C": {"r²SCAN": -3.0, "r²SCAN+rVV10": -3.1, "PBEsol": -3.4, "RPBE": -3.0}, "800 °C": {"r²SCAN": -2.0, "r²SCAN+rVV10": -2.1, "PBEsol": -2.4, "RPBE": -2.0}}, "log₁₀ of the solubility in this form, with vacancies in equilibrium": {"under N₂": {"100 °C": {"r²SCAN": -32.5, "r²SCAN+rVV10": -33.2, "PBEsol": -32.8, "RPBE": -35.4}, "400 °C": {"r²SCAN": -19.7, "r²SCAN+rVV10": -20.0, "PBEsol": -19.8, "RPBE": -21.2}, "800 °C": {"r²SCAN": -13.6, "r²SCAN+rVV10": -13.8, "PBEsol": -13.7, "RPBE": -14.6}}, "under NH₃ and H₂": {"100 °C": {"r²SCAN": -35.8, "r²SCAN+rVV10": -36.5, "PBEsol": -39.3, "RPBE": -36.5}, "400 °C": {"r²SCAN": -18.9, "r²SCAN+rVV10": -19.3, "PBEsol": -20.9, "RPBE": -19.3}, "800 °C": {"r²SCAN": -10.9, "r²SCAN+rVV10": -11.1, "PBEsol": -12.1, "RPBE": -11.1}}}, "in r²SCAN": {"form": "The guest lies 1.86 Å from the nearest site, which is one of Pd. Site with no atom of its own within 0.7 Å: Pd (2.1 Å from the guest).", "guest's nearest atoms' distances, Å": {"Pd": [1.94, 1.99, 1.99, 1.99, 1.99]}, "guest's Bader charge, e": -0.66, "guest's Bader volume, Å³": 8.2, "quanta of the guest's vibrations, meV": [60, 60, 60], "relaxation volume, Å³": 3.1, "strain energy of the fixed cell, eV": 0.0, "atoms around the guest (x y z from it, Å)": "Pd 0.00 0.00 -1.94; Pd 0.00 -1.98 0.17; Pd 0.00 1.98 0.17; Pd -1.98 0.00 0.17; Pd 1.98 0.00 0.17; Pd -1.98 -1.98 -1.87; Pd -1.98 1.98 -1.87; Pd 1.98 -1.98 -1.87; Pd 1.98 1.98 -1.87; Pd -1.97 -1.97 2.09; Pd -1.97 1.97 2.09; Pd 1.97 -1.97 2.09; Pd 1.97 1.97 2.09"}}}, "run_times": ["a perfect crystal, relaxed in r²SCAN in VASP, 3 runs (1 atoms): 55 to 82 s each on 32 vCPUs (AMD EPYC).", "a perfect crystal, relaxed in PBEsol in VASP, 2 runs (1 atoms): 44 to 87 s each on 32 vCPUs (AMD EPYC).", "a perfect crystal, relaxed in RPBE in VASP, 2 runs (1 atoms): 51 to 67 s each on 32 vCPUs (AMD EPYC).", "a perfect crystal, relaxed in r²SCAN+rVV10 in VASP, 2 runs (1 atoms): 38 to 64 s each on 32 vCPUs (AMD EPYC).", "a reference gas, relaxed in r²SCAN in VASP, with its vibrations, 3 runs (2 to 4 atoms): 197 to 542 s each on 16 vCPUs (AMD EPYC).", "a reference gas, relaxed in PBEsol in VASP, with its vibrations, 3 runs (2 to 4 atoms): 131 to 211 s each on 16 vCPUs (AMD EPYC).", "a reference gas, relaxed in RPBE in VASP, with its vibrations, 3 runs (2 to 4 atoms): 90 to 210 s each on 16 vCPUs (AMD EPYC).", "a reference gas, relaxed in r²SCAN+rVV10 in VASP, with its vibrations, 3 runs (2 to 4 atoms): 550 to 1,448 s each on 16 vCPUs (AMD EPYC).", "single points in r²SCAN and r²SCAN+rVV10 in VASP, with Bader charges by critic2, and r²SCAN's levels on the fine mesh, 6 runs (107 to 109 atoms): 2,719 to 5,097 s each on 32 vCPUs (AMD EPYC, Intel Xeon).", "a PBEsol single point in VASP, on the coarse mesh, 6 runs (107 to 109 atoms): 579 to 1,119 s each on 16 vCPUs (AMD EPYC, Intel Xeon).", "a RPBE single point in VASP, on the coarse mesh, 6 runs (107 to 109 atoms): 672 to 1,717 s each on 16 vCPUs (AMD EPYC, Intel Xeon).", "a search for forms and paths with the learned potential PET-OMat-S 1.0, which only proposes structures (109 atoms): 261 s on 8 vCPUs (Intel Xeon).", "a search for forms and paths with the learned potential PET-MAD-S 1.6, which only proposes structures (109 atoms): 603 s on 8 vCPUs (AMD EPYC).", "the choice of the next runs, with any further paths from the learned potential PET-OMat-S 1.0, 3 runs: 2 s each on 4 vCPUs (AMD EPYC, Intel Xeon).", "a r²SCAN single point in VASP, to screen a proposed structure, 5 runs (108 to 109 atoms): 1,259 to 1,759 s each on 16 vCPUs (AMD EPYC, Intel Xeon).", "a r²SCAN relaxation in VASP, with the guest's force constants, 3 runs (108 to 109 atoms): 3,027 to 6,842 s each on 32 vCPUs (AMD EPYC).", "a r²SCAN search for a saddle in VASP, with the guest's force constants and a descent to its ends (109 atoms): 4,932 s on 32 vCPUs (AMD EPYC).", "PBEsol single points in VASP, with and without spin, 3 runs (108 to 109 atoms): 2,120 to 2,765 s each on 16 vCPUs (AMD EPYC, Intel Xeon).", "a search for single sites' forms with the learned potential PET-MAD-S 1.6, which only proposes structures (107 atoms): 170 s on 4 vCPUs (AMD EPYC).", "a search for single sites' forms with the learned potential PET-OMat-S 1.0, which only proposes structures (107 atoms): 77 s on 4 vCPUs (AMD EPYC).", "a r²SCAN relaxation in VASP (107 atoms): 1,907 s on 32 vCPUs (AMD EPYC).", "a search for the guest's forms at a vacancy with the learned potential PET-OMat-S 1.0, which only proposes structures (108 atoms): 87 s on 8 vCPUs (Intel Xeon).", "a search for the guest's forms at a vacancy with the learned potential PET-MAD-S 1.6, which only proposes structures (108 atoms): 165 s on 8 vCPUs (AMD EPYC)."]}